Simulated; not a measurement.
{"property": "segregation of a dopant, solute or vacancy to a planar fault", "host": "SiC", "host_structure": "zinc-blende", "fault": "intrinsic stacking fault on (1 1 1)", "guest": "S on a site of Si, neutral", "series": ["Guests on sites of Si at the intrinsic stacking fault on (1 1 1) in zinc-blende SiC"], "definition": "A segregation energy is that of the cell with the guest at a site, less that with it at the reference, 12.9 Å from the fault's middle. A negative one means that the fault binds the guest. The record is for this charge alone, which needn't be the stable one.", "method": "r²SCAN in VASP 6.6.1, with plane waves and PAW, in a fixed periodic cell of 264 sites, in which the faults lie 28 Å apart and the guest 10.7 Å from its images. The learned potential PET-MAD, which knows no charge, relaxed 24 starts, with the guest or its neighbours pushed off each site. r²SCAN relaxed every atom, from each ideal site, and from six pushes of the guest or a neighbour, shaken and without symmetry. It took the PAW files C, Si and S, and our own optimiser moved the atoms. Any Bader charges are critic2's, on VASP's grid, and any moments are within the PAW spheres. The plane waves had a cutoff of 500 eV, with Gaussian smearing of 0.01 eV, and energies are taken to zero width. The k-mesh was 2×2×1, shifted off Γ. Each final structure was run with and without spin, unless it had closed shells and a gap of over 0.4 eV, and the lower state kept. HSE06 and PBEsol repeated the main sites as single points on r²SCAN's structures, at 500 and 500 eV. The structures were scaled by 1.001 for PBEsol, which brings the pure host to that functional's own volume. HSE06 began from r²SCAN's spin, at the one k-point (¼, ¼, ¼) and with a coarser grid for the orbitals, and its energies add r²SCAN's change from those to its own mesh and grid. There is no spin–orbit coupling, and no vibration or temperature. Neighbours are listed out to 2.30 Å, or to 1.22 times the nearest one's distance if that is more. The clean fault's and the perfect crystal's values are from smaller cells, with their own meshes and cutoffs.", "known_errors": "No segregation energy has been checked against a measurement. Wider or longer cells moved ten guests' energies by 0.003 eV (3%) on average, and at most by 0.019. A search with about three times the starts, and harder shakes, changed one of 32 cases drawn at random by over 0.01 eV: an interstitial H, by 0.08. None of those guests had a lone pair. Any checks and tests that are quoted were made in another program, our DFT code, on like cells. On 33 cases in semiconductors, the two programs' segregation energies differed on average by 0.005 eV (2%) in r²SCAN and 0.004 (2%) in HSE06, and at most by 0.04 of 1.5 eV.", "doubts": ["Some of these results are doubtful; see the notes after them."], "segregation_energy_on_the_site_nearest_the_fault's_middle_eV": {"r2SCAN": 0.06, "HSE06": 0.001, "PBEsol": 0.103}, "agreement": "A method is within 0.01 of zero, so the sign is unsure. They span 0.102, or 187% of their mean size.", "lowest_site_near_the_fault": {"height_ang": -4.73, "segregation_energy_eV": {"r2SCAN": 0.028, "HSE06": 0.016, "PBEsol": 0.062}}, "sites": [{"height_ang": 0.32, "segregation_energy_eV": {"r2SCAN": 0.06, "HSE06": 0.001, "PBEsol": 0.103}, "r2SCAN": {"without_the_guest": {"stacking": "hexagonal", "neighbours_ang": "3 C at 1.886, 1 C at 1.891"}, "neighbours_ang": "2 C at 1.808, 1 C at 1.813", "move_off_the_site_ang": 0.24, "bader_charge_e": 0.3, "gap_on_a_mesh_that_misses_the_band_edges_eV": 0.41}}, {"height_ang": -2.21, "segregation_energy_eV": {"r2SCAN": 0.123, "HSE06": 0.093, "PBEsol": 0.185}, "r2SCAN": {"without_the_guest": {"stacking": "hexagonal", "neighbours_ang": "4 C at 1.888"}, "neighbours_ang": "1 C at 1.786, 2 C at 1.801", "move_off_the_site_ang": 0.59, "bader_charge_e": 0.1, "gap_on_a_mesh_that_misses_the_band_edges_eV": 0.95}}, {"height_ang": 2.83, "segregation_energy_eV": {"r2SCAN": 0.087}, "r2SCAN": {"without_the_guest": {"stacking": "cubic", "neighbours_ang": "4 C at 1.885"}, "neighbours_ang": "3 C at 1.798", "move_off_the_site_ang": 0.3, "bader_charge_e": 0.2, "gap_on_a_mesh_that_misses_the_band_edges_eV": 0.33}}, {"height_ang": -4.73, "segregation_energy_eV": {"r2SCAN": 0.028, "HSE06": 0.016, "PBEsol": 0.062}, "r2SCAN": {"without_the_guest": {"stacking": "cubic", "neighbours_ang": "4 C at 1.885"}, "neighbours_ang": "3 C at 1.804", "move_off_the_site_ang": 0.54, "bader_charge_e": 0.1, "gap_on_a_mesh_that_misses_the_band_edges_eV": 0.93}}, {"height_ang": -12.27, "segregation_energy_eV": {"r2SCAN": 0.001}, "r2SCAN": {"without_the_guest": {"stacking": "cubic", "neighbours_ang": "4 C at 1.885"}, "neighbours_ang": "3 C at 1.799", "move_off_the_site_ang": 0.51, "bader_charge_e": 0.1, "gap_on_a_mesh_that_misses_the_band_edges_eV": 0.82}}, {"height_ang": 12.89, "role": "the reference", "stands_at_eV": 0.0, "r2SCAN": {"without_the_guest": {"stacking": "cubic", "neighbours_ang": "4 C at 1.885"}, "neighbours_ang": "3 C at 1.799", "move_off_the_site_ang": 0.51, "bader_charge_e": 0.1, "gap_on_a_mesh_that_misses_the_band_edges_eV": 0.79}}], "change_in_the_fault's_energy_for_each_percent_of_those_sites_mJ_per_m2": {"about": "It's an estimate for dilute guests spread at random, with no segregation. One part sums the energies on the 4 atomic planes of Si nearest the fault, and is uncertain by about 0.4, from the reference alone. The other is from the fault's own stress, as each per cent changes the lattice by +0.026%, taken as alike along all axes.", "r2SCAN": 6.1, "its_parts": {"from_the_sites": 5.8, "from_the_lattice": 0.3}}, "relaxation_volume_at_the_reference_from_the_cell's_pressure_r2SCAN_ang3": 1.6, "clean_fault_r2SCAN": {"energy_mJ_per_m2": 17.3, "expansion_along_the_normal_ang": 0.017, "volume_for_each_site_ang3": 10.32}, "perfect_crystal_r2SCAN": {"space_group": "F-43m (216)", "unstrained_cell_to_which_the_indices_refer": {"a_ang": 4.354, "b_ang": 4.354, "c_ang": 4.354, "alpha": 90.0, "beta": 90.0, "gamma": 90.0}, "bulk_modulus_at_fixed_shape_and_sites_GPa": 228, "unstrained_gap_on_its_own_denser_mesh_eV": 1.73}, "structures_r2SCAN": {"about": "The atoms are those nearest the guest, in Å from it, with z along the fault's normal.", "cell_ang": [[9.236, -5.333, 0.0], [0.0, 10.665, 0.0], [0.0, 0.0, 27.668]], "at_a_height_of_0.32_ang": ["S 0.000 0.000 0.000", "C -1.513 -0.728 -0.670", "C 1.513 -0.728 -0.670", "C 0.000 0.130 1.809", "C 0.000 2.406 -0.858", "Si -1.550 -2.505 -0.062", "Si 1.550 -2.505 -0.062", "Si 1.568 -0.720 2.457", "Si -1.568 -0.720 2.457", "Si 3.063 0.255 -0.068", "Si -3.064 0.254 -0.068", "Si -1.519 -0.647 -2.611", "Si 1.518 -0.647 -2.611", "Si 0.000 2.006 2.381", "C 0.000 0.263 -3.211", "Si 1.527 2.953 -0.121", "Si -1.528 2.953 -0.122", "Si 0.000 2.099 -2.600", "C 0.000 -3.340 -0.706", "C -1.547 -2.478 1.822", "C 1.547 -2.478 1.822"], "at_the_reference": ["S 0.000 0.000 0.000", "C -0.379 0.219 1.746", "C 1.166 1.119 -0.790", "C -0.386 -1.569 -0.790", "C -2.052 1.185 -0.839", "Si 2.706 0.212 -0.153", "Si 1.177 -0.679 2.354", "Si 1.169 -2.449 -0.153", "Si -0.422 2.041 2.331", "Si -1.978 -0.654 2.331", "Si 1.099 2.927 -0.166", "Si -1.985 -2.415 -0.166", "Si 1.092 1.134 -2.707", "Si -0.435 -1.512 -2.708", "C 2.679 -1.546 -0.805", "C 2.689 0.237 1.727", "C 1.139 -2.447 1.727"]}, "notes_on_the_results": {"doubts": ["The lowest form found isn't the same at every site, so a lower one may have been missed at some."]}, "run_times": ["r²SCAN relaxation of the perfect crystal, in VASP (2 atoms): 102 s on 16 vCPUs (AMD EPYC).", "r²SCAN relaxation of a fault, with single points of it and of the perfect crystal, in VASP (22 atoms): 481 s on 32 vCPUs (AMD EPYC).", "a search of a guest's sites and forms on the learned potential PET-MAD (264 atoms): 182 s on 16 vCPUs (AMD EPYC).", "r²SCAN runs of the wide cell without a guest, in VASP, 2 runs (264 atoms): 855 to 3,918 s each on 32 vCPUs (AMD EPYC, Intel Xeon).", "r²SCAN relaxation and single point of a guest at one site, in VASP, 42 runs (264 atoms): 2,590 to 21,154 s each on 32 vCPUs (AMD EPYC, Intel Xeon).", "HSE06 single points on r²SCAN's structures, in VASP, 4 runs (264 atoms): 1,404 to 2,637 s each on 32 vCPUs (AMD EPYC, Intel Xeon).", "PBEsol search for the perfect crystal's volume, in VASP (2 atoms): 15 s on 16 vCPUs (AMD EPYC).", "PBEsol single points on r²SCAN's structures, in VASP, 4 runs (264 atoms): 296 to 2,868 s each on 32 vCPUs (AMD EPYC, Intel Xeon)."]}